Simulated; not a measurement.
{"material": "Fm-3m Cu(111) on R3c LiTaO₃(11-20)", "family": "metals on semiconductors and insulators", "design": {"substrate": "LiTaO3", "film": "Cu", "fit": 1}, "method": "One abrupt interface between two stoichiometric slabs in vacuum, at 0 K, with the film strained to the substrate. Indices are on the axes of each space group's standard setting. Each crystal was relaxed beforehand in r²SCAN+rVV10 in VASP. The learned potential PET-MAD ranked its faces and endings, and with D3 chose the arrangement, and but for magnetic metals and some other magnets set the film's thinning and inner displacements and each slab's far face, which DFT holds as they are. r²SCAN+rVV10 in our DFT code (PAW, 480 eV, dipole correction) relaxed up to 6 Å on each side of the interface, and the same atoms of each slab alone, for up to three pairs of endings. The values are those of the pair with the highest work of separation less the cost of its two cuts, which is the potential's less what the bare slabs gain in DFT. Band edges are those of the unstrained bulk crystals in HSE06, plus any spin–orbit shift from r²SCAN in VASP, lined up by the atoms' potentials in each slab's middle, and followed to the interface along any field there.", "check_against_measurements": {"summary": "The barriers were compared with published measurements on 249 pairs, whatever face was measured and with a pair's two barriers related by its measured gap, and were 0.45 eV off for electrons and 0.53 for holes (root mean square), with the largest misses on wide gaps. Their differences between two substrates under one metal beat predicting none, though for electrons only narrowly without the gaps of over 5 eV, but those between two metals on one substrate didn't: they were 0.44 eV off against 0.38, though 70% of those measured at 0.2 eV or more had the right sign. The works were compared with those of 62 pairs, mostly from liquid drops on ceramics or glass and then raised by 28% (the median by which the solid metals' calculated surface energies exceed their liquids' measured surface tensions), and were 0.76 J/m² too high on average, most of all on nitrides, SiC and diamond, and their differences were worse than predicting none (1.04 against 0.54 J/m²). The dipole is unchecked. Where two metals' barriers were calculated to differ by 0.65 eV or more, the measured difference was typically a third of that, so a ranking of metals is the calculation's, and may not hold in real contacts. The 25 electron barriers that were calculated at 0.6 eV or less, with 1.5 eV or more for holes, were 0.5 eV too low on average. About a fifth of the library was added after this comparison: most of its magnets, ordered alloys and semimetals, every crystal of over 24 atoms, and those with Pr, Nd or a noble gas. Eleven electron barriers with those metals, seven of them Cr's, were then 0.77 eV off, or 0.43 without Cr on BN, which was 2.2 eV too low. Three more were stopped unfinished.", "properties": {"electron barrier": {"bar": "missed, with an error in a change of substrate of 0.63 eV, against a bar of 0.40 and 1.31 for predicting no change", "least_change_taken_as_resolved": "0.65 eV"}, "hole barrier": {"bar": "missed, with an error in a change of substrate of 0.80 eV, against a bar of 0.40 and 1.71 for predicting no change", "least_change_taken_as_resolved": "0.8 eV"}}, "failed": {"a barrier's change between two metals on one substrate": "an error of 0.44 eV, against a bar of 0.40 and 0.38 for predicting no change", "work of separation": "an error in a change of 1.04 J/m², against a bar of 0.45 and 0.54 for predicting no change"}}, "warnings": ["Nothing tests how far the two crystals would react in time, or whether this interface could be grown. Other faces, endings or oxygen contents can give very different values."], "caution": "Some of these results are doubtful; see the notes after them.", "substrate": {"formula": "LiTaO3", "space_group": "R3c", "lattice_lengths_A": [5.113, 5.113, 13.757], "face": "(11-20)", "cells_in_the_ending": 1, "outer_planes_before_relaxing": "O₂, O at 0.3 Å, Li₂Ta₂ at 1.0 Å, O₂ at 1.8 Å", "on_the_relaxed_bare_face": "each element's outermost atom lies at a depth of 0.0 Å for O, 0.7 Å for Li and 0.9 Å for Ta", "hse06_gap_eV": 5.24, "r2scan_rvv10_gap_without_spin_orbit_coupling_eV": 4.32, "spin_orbit_coupling_included": true, "bare_ionisation_energy_eV": 8.36, "bare_electron_affinity_eV": 3.12}, "film": {"formula": "Cu", "space_group": "Fm-3m", "lattice_lengths_A": [3.569, 3.569, 3.569], "face": "(111)", "cells_in_the_ending": 1, "outer_planes_before_relaxing": "Cu, Cu at 2.1 Å", "note": "The lattice lengths are the unstrained crystal's, and the bare levels the strained film's.", "bare_work_function_eV": 4.97}, "fit": "15 cells of Cu(111) on 2 of LiTaO₃(11-20), with [01-1] along [2-201], in 81.2 Å² and 250 atoms; the film is strained by +0.4% and −2.3% in the plane and +0.6% along its normal", "values": {"electron_barrier_eV": 1.07, "hole_barrier_eV": 4.18, "work_of_separation_J_per_m2": 0.96, "shortest_distance_across_A": 1.95, "interface_dipole_eV": 0.79}, "standard_errors": {}, "definitions": {"electron_barrier_eV": "The substrate's conduction edge less the Fermi level.", "hole_barrier_eV": "The Fermi level less the substrate's valence edge.", "work_of_separation_J_per_m2": "The energy to part the interface into two relaxed slabs, with the film still strained.", "shortest_distance_across_A": "The shortest distance between an atom of the substrate and one of the film.", "interface_dipole_eV": "How far joining raises the film's levels against the substrate's, from where a common vacuum level puts them."}, "search": ["the learned potential PET-MAD, with D3's dispersion, relaxed 32 placings of 2 pairs of endings, and has a work of separation of 1.21 J/m² for this one", "LiTaO₃ ends, before relaxing and in one cell of its face, in O₂, O at 0.3 Å, Li₂Ta₂ at 1.0 Å, O₂ at 1.8 Å"], "other_endings": ["in the same DFT with LiTaO₃ ending in O, O at 0.7 Å, O at 1.0 Å, Li₂Ta₂ at 1.6 Å (the cut goes through a plane of O₃, and leaves it partly filled, with O), which ranks 0.08 J/m² behind: electron barrier 0.72 eV, hole barrier 4.52 eV, dipole +0.44 eV and work of separation 0.86 J/m², with a bare ionisation energy of 9.05 eV for LiTaO₃ and Cu–O nearest across (its joined cell's furthest atom, of O, moved 1.29 Å; less sure, for a rearranged joined cell)"], "bonding": "shortest distance across 1.95 Å (Cu–O, the film's atom first); contacts within 1.17 times their covalent radii and 0.7 Å of both atoms' shortest: Cu–O 11.1 per nm² at 1.95–2.22 Å, Cu–Li 4.9 per nm² at 2.75–2.99 Å, Cu–Ta 7.4 per nm² at 2.75–3.03 Å", "structure": {"cell_A": [[0.66, 7.446, 0.0], [-10.907, 0.0, 0.0], [0.0, 0.0, 44.8]], "symbols": "O O O Li Li Ta Ta O O O O O O Li Li Ta Ta O O O O O O Li Li Ta Ta O O O O O O Li Li Ta Ta O O O O O O Li Li Ta Ta O O O O O O Li Li Ta Ta O O O O O O Li Li Ta Ta O O O O O O Li Li Ta Ta O O O O O O Li Li Ta Ta O O O O O O Li Li Ta Ta O O O O O O Li Li Ta Ta O O O O O O Li Li Ta Ta O O O O O O Li Li Ta Ta O O O O O O Li Li Ta Ta O O O O O O Li Li Ta Ta O O O O O O Li Li Ta Ta O O O Cu Cu Cu Cu Cu Cu Cu Cu Cu Cu Cu Cu Cu Cu Cu Cu Cu Cu Cu Cu Cu Cu Cu Cu Cu Cu Cu Cu Cu Cu Cu Cu Cu Cu Cu Cu Cu Cu Cu Cu Cu Cu Cu Cu Cu Cu Cu Cu Cu Cu Cu Cu Cu Cu Cu Cu Cu Cu Cu Cu Cu Cu Cu Cu Cu Cu Cu Cu Cu Cu Cu Cu Cu Cu Cu Cu Cu Cu Cu Cu Cu Cu Cu Cu Cu Cu Cu Cu Cu Cu", "substrate_atoms": 160, "positions_from_the_learned_potential_A": [[-3.99, 1.0, 6.56], [-1.77, 5.32, 6.67], [0.12, 3.39, 6.79], [-2.83, 3.69, 7.27], [-2.16, 7.17, 7.25], [-0.21, 5.17, 7.58], [0.04, 1.57, 7.47], [-0.01, 7.13, 7.62], [-1.95, 2.04, 8.33], [-3.79, 4.83, 8.5], [-0.98, 4.71, 9.21], [-4.7, 1.89, 9.16], [-2.55, 7.15, 9.37], [-5.28, 0.11, 10.18], [-5.02, 3.65, 10.12], [-2.8, 1.63, 9.95], [-2.69, 5.36, 10.03], [-2.95, 3.41, 10.67], [-4.39, 5.75, 10.97], [-1.36, 1.02, 11.01], [-4.13, 1.06, 11.59], [-1.67, 5.69, 11.69], [-0.22, 3.43, 11.95], [-2.36, 3.74, 12.6], [-2.69, 0.02, 12.6], [0.13, 5.35, 12.6], [-0.2, 1.63, 12.6], [0.12, 7.15, 13.26], [-2.01, 1.98, 13.51], [-3.79, 4.75, 13.6], [-1.07, 4.75, 14.17], [-4.74, 1.98, 14.25], [-2.61, 7.15, 14.51], [-5.42, 0.02, 15.16], [-5.09, 3.74, 15.16], [-2.92, 1.63, 15.16], [-2.59, 5.35, 15.16], [-2.94, 3.43, 15.81], [-4.41, 5.71, 16.07], [-1.4, 1.03, 16.16], [-4.12, 1.03, 16.72], [-1.68, 5.71, 16.81], [-0.22, 3.43, 17.06], [-2.36, 3.74, 17.72], [-2.69, 0.02, 17.72], [0.13, 5.35, 17.72], [-0.2, 1.63, 17.72], [0.12, 7.15, 18.37], [-2.01, 1.98, 18.63], [-3.79, 4.75, 18.71], [-1.07, 4.75, 19.28], [-4.74, 1.98, 19.37], [-2.61, 7.15, 19.62], [-5.42, 0.02, 20.27], [-5.09, 3.74, 20.27], [-2.92, 1.63, 20.27], [-2.59, 5.35, 20.27], [-2.94, 3.43, 20.93], [-4.41, 5.71, 21.23], [-1.39, 1.05, 21.3], [-4.1, 1.02, 21.88], [-1.68, 5.67, 21.94], [-0.17, 3.42, 22.23], [-2.35, 3.83, 22.79], [-2.0, 7.4, 22.77], [0.13, 5.36, 22.85], [-0.16, 1.62, 22.82], [0.06, 7.17, 23.48], [-2.04, 2.06, 23.69], [-3.79, 4.79, 23.83], [-1.1, 4.78, 24.43], [-4.82, 1.89, 24.56], [-2.62, 7.17, 24.77], [-5.62, 0.01, 25.39], [-5.15, 3.74, 25.38], [-2.92, 1.63, 25.23], [-2.71, 5.34, 25.38], [-3.13, 3.41, 25.95], [-4.4, 5.77, 26.27], [-1.5, 1.02, 26.33], [-9.45, 1.0, 6.56], [-7.22, 5.32, 6.67], [-5.33, 3.39, 6.79], [-8.28, 3.69, 7.27], [-7.62, 7.17, 7.25], [-5.66, 5.17, 7.58], [-5.41, 1.57, 7.47], [-5.47, 7.13, 7.62], [-7.4, 2.04, 8.33], [-9.25, 4.83, 8.5], [-6.44, 4.71, 9.21], [-10.16, 1.89, 9.16], [-8.0, 7.15, 9.37], [-10.73, 0.11, 10.18], [-10.47, 3.65, 10.12], [-8.25, 1.63, 9.95], [-8.14, 5.36, 10.03], [-8.4, 3.41, 10.67], [-9.84, 5.75, 10.97], [-6.81, 1.02, 11.01], [-9.58, 1.06, 11.59], [-7.13, 5.69, 11.69], [-5.67, 3.43, 11.95], [-7.82, 3.74, 12.6], [-8.15, 0.02, 12.6], [-5.32, 5.35, 12.6], [-5.65, 1.63, 12.6], [-5.34, 7.15, 13.26], [-7.46, 1.98, 13.51], [-9.25, 4.75, 13.6], [-6.52, 4.75, 14.17], [-10.19, 1.98, 14.25], [-8.07, 7.15, 14.51], [-10.87, 0.02, 15.16], [-10.54, 3.74, 15.16], [-8.38, 1.63, 15.16], [-8.05, 5.35, 15.16], [-8.4, 3.43, 15.81], [-9.86, 5.71, 16.07], [-6.85, 1.03, 16.16], [-9.58, 1.03, 16.72], [-7.13, 5.71, 16.81], [-5.67, 3.43, 17.06], [-7.82, 3.74, 17.72], [-8.15, 0.02, 17.72], [-5.32, 5.35, 17.72], [-5.65, 1.63, 17.72], [-5.34, 7.15, 18.37], [-7.46, 1.98, 18.63], [-9.25, 4.75, 18.71], [-6.52, 4.75, 19.28], [-10.19, 1.98, 19.37], [-8.07, 7.15, 19.62], [-10.87, 0.02, 20.27], [-10.54, 3.74, 20.27], [-8.38, 1.63, 20.27], [-8.05, 5.35, 20.27], [-8.4, 3.43, 20.93], [-9.86, 5.72, 21.21], [-6.85, 1.04, 21.3], [-9.55, 1.02, 21.89], [-7.14, 5.69, 21.94], [-5.64, 3.42, 22.23], [-7.81, 3.81, 22.81], [-7.47, 7.42, 22.82], [-5.38, 5.37, 22.85], [-5.62, 1.61, 22.81], [-5.4, 7.17, 23.49], [-7.48, 2.07, 23.72], [-9.19, 4.79, 23.78], [-6.54, 4.81, 24.45], [-10.26, 1.92, 24.57], [-8.01, 7.2, 24.82], [-0.18, 0.0, 25.36], [0.3, 3.85, 25.46], [-8.36, 1.65, 25.28], [-8.18, 5.37, 25.45], [-8.52, 3.46, 26.01], [-9.95, 5.75, 26.02], [-6.9, 1.17, 26.4], [-4.29, 2.59, 38.24], [-2.86, 2.41, 36.2], [-3.7, 1.23, 34.16], [-4.32, 2.53, 32.1], [-2.88, 2.33, 30.08], [-3.79, 1.14, 28.13], [-2.02, 3.59, 38.24], [-0.59, 3.4, 36.2], [-1.43, 2.22, 34.16], [-2.05, 3.52, 32.11], [-0.64, 3.33, 30.05], [-1.4, 2.15, 28.04], [-8.61, 3.09, 38.24], [-7.18, 2.91, 36.2], [-8.02, 1.73, 34.16], [-8.64, 3.03, 32.12], [-7.22, 2.83, 30.08], [-8.08, 1.58, 28.13], [-6.34, 4.08, 38.24], [-4.91, 3.9, 36.2], [-5.75, 2.72, 34.16], [-6.36, 4.01, 32.09], [-4.93, 3.84, 29.99], [-5.77, 2.64, 28.06], [-4.07, 5.08, 38.24], [-2.64, 4.89, 36.2], [-3.48, 3.71, 34.16], [-4.1, 5.01, 32.09], [-2.68, 4.81, 30.04], [-3.49, 3.57, 27.98], [-1.8, 6.07, 38.24], [-0.37, 5.89, 36.2], [-1.21, 4.7, 34.16], [-1.82, 5.99, 32.1], [-0.39, 5.82, 30.01], [-1.26, 4.65, 27.99], [0.25, 4.58, 38.24], [-9.23, 4.4, 36.2], [-10.06, 3.21, 34.16], [0.22, 4.52, 32.09], [-9.25, 4.34, 30.05], [-10.09, 3.11, 28.11], [-8.39, 5.57, 38.24], [-6.96, 5.39, 36.2], [-7.8, 4.21, 34.16], [-8.4, 5.5, 32.1], [-6.96, 5.28, 30.0], [-7.81, 4.1, 27.96], [-6.12, 6.56, 38.24], [-4.69, 6.38, 36.2], [-5.53, 5.2, 34.16], [-6.14, 6.48, 32.11], [-4.73, 6.3, 30.03], [-5.62, 5.13, 27.81], [-4.51, 0.11, 38.24], [-2.42, 7.37, 36.2], [-3.26, 6.19, 34.16], [-4.54, 0.04, 32.11], [-2.45, 7.27, 30.05], [-3.31, 6.11, 27.98], [-2.24, 1.1, 38.24], [-0.81, 0.92, 36.2], [-0.99, 7.19, 34.16], [-2.28, 1.03, 32.11], [-0.85, 0.83, 30.08], [-1.08, 7.11, 27.93], [0.47, 7.06, 38.24], [-9.01, 6.88, 36.2], [-9.84, 5.7, 34.16], [0.44, 6.99, 32.12], [-9.04, 6.79, 30.06], [-9.9, 5.63, 27.97], [-8.83, 0.61, 38.24], [-7.4, 0.42, 36.2], [-7.57, 6.69, 34.16], [-8.86, 0.53, 32.13], [-7.43, 0.31, 30.12], [-7.63, 6.55, 28.02], [-6.56, 1.6, 38.24], [-5.13, 1.42, 36.2], [-5.97, 0.24, 34.16], [-6.59, 1.53, 32.14], [-5.18, 1.34, 30.11], [-6.04, 0.17, 28.07], [0.03, 2.1, 38.24], [-9.45, 1.91, 36.2], [-10.28, 0.73, 34.16], [-0.01, 2.03, 32.11], [-9.47, 1.83, 30.11], [-10.28, 0.66, 28.08]], "relaxed_positions_A": [[-3.99, 1.0, 6.56], [-1.77, 5.32, 6.67], [0.12, 3.39, 6.79], [-2.83, 3.69, 7.27], [-2.16, 7.17, 7.25], [-0.21, 5.17, 7.58], [0.04, 1.57, 7.47], [-0.01, 7.13, 7.62], [-1.95, 2.04, 8.33], [-3.79, 4.83, 8.5], [-0.98, 4.71, 9.21], [-4.7, 1.89, 9.16], [-2.55, 7.15, 9.37], [-5.28, 0.11, 10.18], [-5.02, 3.65, 10.12], [-2.8, 1.63, 9.95], [-2.69, 5.36, 10.03], [-2.95, 3.41, 10.67], [-4.39, 5.75, 10.97], [-1.36, 1.02, 11.01], [-4.13, 1.06, 11.59], [-1.67, 5.69, 11.69], [-0.22, 3.43, 11.95], [-2.36, 3.74, 12.6], [-2.69, 0.02, 12.6], [0.13, 5.35, 12.6], [-0.2, 1.63, 12.6], [0.12, 7.15, 13.26], [-2.01, 1.98, 13.51], [-3.79, 4.75, 13.6], [-1.07, 4.75, 14.17], [-4.74, 1.98, 14.25], [-2.61, 7.15, 14.51], [-5.42, 0.02, 15.16], [-5.09, 3.74, 15.16], [-2.92, 1.63, 15.16], [-2.59, 5.35, 15.16], [-2.94, 3.43, 15.81], [-4.41, 5.71, 16.07], [-1.4, 1.03, 16.16], [-4.12, 1.03, 16.72], [-1.68, 5.71, 16.81], [-0.22, 3.43, 17.06], [-2.36, 3.74, 17.72], [-2.69, 0.02, 17.72], [0.13, 5.35, 17.72], [-0.2, 1.63, 17.72], [0.12, 7.15, 18.37], [-2.01, 1.98, 18.63], [-3.79, 4.75, 18.71], [-1.07, 4.75, 19.28], [-4.74, 1.98, 19.37], [-2.61, 7.15, 19.62], [-5.42, 0.02, 20.27], [-5.09, 3.74, 20.27], [-2.92, 1.63, 20.27], [-2.59, 5.35, 20.27], [-2.94, 3.43, 20.93], [-4.4, 5.7, 21.2], [-1.39, 1.05, 21.27], [-4.1, 1.02, 21.85], [-1.67, 5.69, 21.91], [-0.19, 3.43, 22.19], [-2.35, 3.81, 22.82], [-2.01, 7.41, 22.8], [0.14, 5.35, 22.86], [-0.16, 1.63, 22.83], [0.09, 7.17, 23.46], [-2.02, 2.02, 23.7], [-3.78, 4.78, 23.82], [-1.09, 4.79, 24.41], [-4.79, 1.9, 24.53], [-2.58, 7.16, 24.77], [-5.56, 0.02, 25.38], [-5.13, 3.77, 25.37], [-2.87, 1.6, 25.3], [-2.7, 5.34, 25.42], [-3.09, 3.42, 25.93], [-4.4, 5.76, 26.24], [-1.4, 1.06, 26.3], [-9.45, 1.0, 6.56], [-7.22, 5.32, 6.67], [-5.33, 3.39, 6.79], [-8.28, 3.69, 7.27], [-7.62, 7.17, 7.25], [-5.66, 5.17, 7.58], [-5.41, 1.57, 7.47], [-5.47, 7.13, 7.62], [-7.4, 2.04, 8.33], [-9.25, 4.83, 8.5], [-6.44, 4.71, 9.21], [-10.16, 1.89, 9.16], [-8.0, 7.15, 9.37], [-10.73, 0.11, 10.18], [-10.47, 3.65, 10.12], [-8.25, 1.63, 9.95], [-8.14, 5.36, 10.03], [-8.4, 3.41, 10.67], [-9.84, 5.75, 10.97], [-6.81, 1.02, 11.01], [-9.58, 1.06, 11.59], [-7.13, 5.69, 11.69], [-5.67, 3.43, 11.95], [-7.82, 3.74, 12.6], [-8.15, 0.02, 12.6], [-5.32, 5.35, 12.6], [-5.65, 1.63, 12.6], [-5.34, 7.15, 13.26], [-7.46, 1.98, 13.51], [-9.25, 4.75, 13.6], [-6.52, 4.75, 14.17], [-10.19, 1.98, 14.25], [-8.07, 7.15, 14.51], [-10.87, 0.02, 15.16], [-10.54, 3.74, 15.16], [-8.38, 1.63, 15.16], [-8.05, 5.35, 15.16], [-8.4, 3.43, 15.81], [-9.86, 5.71, 16.07], [-6.85, 1.03, 16.16], [-9.58, 1.03, 16.72], [-7.13, 5.71, 16.81], [-5.67, 3.43, 17.06], [-7.82, 3.74, 17.72], [-8.15, 0.02, 17.72], [-5.32, 5.35, 17.72], [-5.65, 1.63, 17.72], [-5.34, 7.15, 18.37], [-7.46, 1.98, 18.63], [-9.25, 4.75, 18.71], [-6.52, 4.75, 19.28], [-10.19, 1.98, 19.37], [-8.07, 7.15, 19.62], [-10.87, 0.02, 20.27], [-10.54, 3.74, 20.27], [-8.38, 1.63, 20.27], [-8.05, 5.35, 20.27], [-8.4, 3.43, 20.93], [-9.86, 5.71, 21.19], [-6.84, 1.05, 21.27], [-9.56, 1.02, 21.86], [-7.13, 5.7, 21.91], [-5.64, 3.43, 22.2], [-7.8, 3.8, 22.83], [-7.47, 7.43, 22.83], [-5.35, 5.36, 22.86], [-5.62, 1.62, 22.82], [-5.37, 7.17, 23.47], [-7.47, 2.04, 23.7], [-9.2, 4.78, 23.77], [-6.54, 4.81, 24.41], [-10.22, 1.93, 24.53], [-7.99, 7.2, 24.82], [-0.09, 0.02, 25.34], [0.3, 3.87, 25.46], [-8.32, 1.65, 25.31], [-8.16, 5.38, 25.46], [-8.47, 3.46, 25.98], [-9.93, 5.74, 26.03], [-6.85, 1.17, 26.37], [-4.32, 2.58, 38.29], [-2.89, 2.4, 36.25], [-3.73, 1.22, 34.21], [-4.35, 2.52, 32.14], [-2.87, 2.33, 30.1], [-3.76, 1.14, 28.13], [-2.05, 3.58, 38.29], [-0.62, 3.39, 36.25], [-1.46, 2.21, 34.21], [-2.07, 3.52, 32.15], [-0.63, 3.34, 30.08], [-1.39, 2.15, 28.05], [-8.64, 3.08, 38.29], [-7.21, 2.9, 36.25], [-8.04, 1.72, 34.21], [-8.66, 3.02, 32.16], [-7.2, 2.83, 30.1], [-8.07, 1.59, 28.16], [-6.37, 4.07, 38.29], [-4.94, 3.89, 36.25], [-5.78, 2.71, 34.21], [-6.38, 4.0, 32.13], [-4.92, 3.84, 30.02], [-5.75, 2.64, 28.07], [-4.1, 5.07, 38.29], [-2.67, 4.88, 36.25], [-3.51, 3.7, 34.21], [-4.12, 5.0, 32.13], [-2.67, 4.81, 30.06], [-3.47, 3.57, 27.99], [-1.83, 6.06, 38.29], [-0.4, 5.88, 36.25], [-1.24, 4.7, 34.21], [-1.84, 5.98, 32.13], [-0.38, 5.82, 30.04], [-1.25, 4.66, 27.99], [0.22, 4.57, 38.29], [-9.25, 4.39, 36.25], [-10.09, 3.21, 34.21], [0.19, 4.51, 32.13], [-9.24, 4.33, 30.07], [-10.08, 3.11, 28.12], [-8.42, 5.56, 38.29], [-6.98, 5.38, 36.25], [-7.82, 4.2, 34.21], [-8.43, 5.49, 32.14], [-6.96, 5.29, 30.04], [-7.78, 4.11, 27.99], [-6.15, 6.56, 38.29], [-4.72, 6.37, 36.25], [-5.55, 5.19, 34.21], [-6.17, 6.47, 32.15], [-4.71, 6.3, 30.05], [-5.58, 5.13, 27.86], [-4.54, 0.1, 38.29], [-2.45, 7.37, 36.25], [-3.29, 6.18, 34.21], [-4.56, 0.03, 32.15], [-2.44, 7.28, 30.09], [-3.28, 6.12, 28.0], [-2.27, 1.1, 38.29], [-0.84, 0.91, 36.25], [-1.02, 7.18, 34.21], [-2.3, 1.03, 32.15], [-0.84, 0.83, 30.09], [-1.06, 7.11, 27.96], [0.44, 7.05, 38.29], [-9.03, 6.87, 36.25], [-9.87, 5.69, 34.21], [0.42, 6.98, 32.16], [-9.03, 6.79, 30.09], [-9.89, 5.63, 27.98], [-8.86, 0.6, 38.29], [-7.43, 0.42, 36.25], [-7.6, 6.68, 34.21], [-8.89, 0.53, 32.16], [-7.42, 0.31, 30.14], [-7.6, 6.55, 28.03], [-6.59, 1.59, 38.29], [-5.16, 1.41, 36.25], [-6.0, 0.23, 34.21], [-6.61, 1.52, 32.17], [-5.17, 1.34, 30.13], [-6.02, 0.19, 28.08], [-0.0, 2.09, 38.29], [-9.47, 1.91, 36.25], [-10.31, 0.72, 34.21], [-0.03, 2.02, 32.15], [-9.47, 1.84, 30.14], [-10.26, 0.66, 28.1]], "largest_force_eV_per_A": 0.03}, "notes_on_the_results": {"known_limit": "Against measurements of liquid metals on crystals with a gap, this method's works of separation did worse than predicting no change. They are those of ideal, clean faces, and can be many times the measured ones, above all on diamond, SiC and nitrides. Our DFT code often warns that a k-mesh, which is shifted off Γ, lacks the crystal's symmetry. For 107 bulk crystals with that warning, the HSE06 gaps were within 0.1 eV of VASP's. Its effect on the slabs is untested. "}, "run_times": ["structure search with the learned potential PET-MAD and D3 (250 atoms): 781 s on 16 vCPUs (AMD EPYC).", "r²SCAN+rVV10 potentials and edges of a bulk crystal in our DFT code (10 atoms): 17 s on 16 vCPUs (Intel Xeon).", "HSE06 band edges of a bulk crystal in our DFT code (10 atoms): 10 s on 16 vCPUs (AMD EPYC).", "r²SCAN+rVV10 relaxation of a slab in our DFT code, 5 runs (90 to 250 atoms): 79 to 2,221 s each on 16 vCPUs (AMD EPYC, Intel Xeon).", "r²SCAN+rVV10 single point of a slab in our DFT code, 2 runs (250 atoms): 666 to 1,439 s each on 60 vCPUs (Intel Xeon).", "r²SCAN+rVV10 single point of a slab in our DFT code, 3 runs (90 to 160 atoms): 184 to 244 s each on 16 vCPUs (AMD EPYC, Intel Xeon)."]}